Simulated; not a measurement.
{"formula": "Sc4NbGa3", "space_group": "I4/mcm", "property": "Bader charges", "method": {"name": "r²SCAN, with Bader's analysis of the density", "program": "our DFT code", "known_error": "In our tests on over 100 crystals, our DFT code's and VASP's mean charges of an element differed by 0.01 e in the median, and by about 0.3 e at most, in perchlorates, where our DFT code's match a calculation with all the electrons."}, "notes": ["Sites are numbered by element in the order of the structure's list, and are given only where an element's atoms differ by 0.05 e or more.", "A Bader charge is not an oxidation state: in a salt it's usually smaller, and in an alloy it also counts how the atoms share the space.", "Our own script averages the atoms' charges, and gives any maximum of the density on a bond between two like atoms of a non-metal or metalloid to those atoms.", "Electrons between the atoms, as in an electride, count as an atom's unless the density has a maximum there."], "caution": "The crystal's structure or ground state is in some doubt; see the notes after the results.", "structure": {"cell": {"a": 10.851, "c": 5.242}, "sites": [["Sc", "16k", 0.0815, 0.2208, 0], ["Nb", "4b", 0, 0.5, 0.25], ["Ga", "4a", 0, 0, 0.25], ["Ga", "8h", 0.1591, 0.6591, 0]], "relaxed_in": "r²SCAN", "starting_structure": "a guess, made by putting other elements into another crystal's structure, and relaxing or resizing it with learned potentials"}, "values": {"mean_charges_e": {"Sc": 1.41, "Nb": 0.03, "Ga": -1.89}, "charges_of_unlike_sites_e": {"Ga1": -1.81, "Ga2": -1.93}, "mean_basin_volumes_Å3": {"Sc": 12.5, "Nb": 21.1, "Ga": 27.7}}, "ground_state": {"method": "r²SCAN", "program": "our DFT code", "energy_above_hull_meV_per_atom": 0, "magnetic_order": "antiferromagnetic"}, "notes_on_the_results": {"notes": ["The remaining notes are on the crystal's structure and ground state.", "Only some starts reach its moments, and DFT often gives such a metal moments that the real one lacks, so this one's may not be real."]}, "run_times": {"this_property": ["Our DFT code, r²SCAN single point with Bader charges (32 atoms, 160 k-points, spin-polarised): 85 s on 16 vCPUs (AMD EPYC)."]}}